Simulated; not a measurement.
{"reaction": "WO2Cl2 + Si2H6 → WO(SiH3O)(SiH3)Cl2", "what": "Addition in the gas: the Si–SiH3 bond of Si2H6 adds across W=O, with SiH3 going to W.", "about": "One reaction of two uncharged molecules in the gas. The first is a precursor for atomic layer or chemical vapour deposition, a fragment of one or the product of its earlier exchanges, and the other a co-reactant, etchant, by-product or radical that it may meet. Such reactions run where doses overlap, and are only analogues of those on a surface. The reaction was listed by rule, so the same pair may react faster in another way, and its molecules may never have been made. Each is taken as a monomer, though some, such as BH3 and many of Al's, dimerise. Formulas show which atoms are joined, and no multiple bonds.", "method": {"program": "PySCF 2.15.1, in Gaussian basis sets with density fitting. Elements beyond Kr have scalar-relativistic core potentials, and lighter ones no relativity.", "search": "The learned potential OrbMol-v2 searched each molecule's shapes, conformers and spins. It sought the path from random guesses with the bonds half made, and by drawing the free molecules together, and followed each saddle down on both sides. Isomers of one complex are taken to interconvert freely.", "structures": "The lowest few forms of each molecule and the lowest path's saddles were relaxed in ωB97X-D3(BJ), in def2-TZVP with def2-SVP on C and H. So were that path's intermediates, and the reactants' complex and the deepest one where the potential binds them by over 34 kJ/mol, in one whole spin. That functional also gave the harmonic vibrations (by finite differences), the dipoles, the Mayer bond orders and the Hirshfeld charges, whose free atoms are spherical, spin-restricted Hartree–Fock ones.", "energies": "Single points on those structures in def2-TZVPD, with no counterpoise correction. ωB97M-V is the main method, and each molecule has the spin that is lowest in it. Open shells are unrestricted, and so is a singlet saddle, pair's complex or molecule with a partly filled d shell, where ωB97X-D3(BJ) finds that lower. Those states were tested for stability only in that functional, from which the others start. The d⁰ molecules of Cr, Ru and Os were tested too, unless a doubt says otherwise, but are taken as open shells only where all four functionals prefer that by 8 kJ/mol or more, since exact exchange favours it. Other singlet molecules are restricted and untested. r²SCAN has no exact exchange, and usually puts barriers too low. Spin–orbit coupling is left out, but for the levels of free O, OH and halogen atoms, which are from separate first-order PBE0 runs in our DFT code.", "CCSD(T)": "On restricted Hartree–Fock orbitals with a frozen core, in def2-TZVPP, plus MP2's change on going to def2-QZVPP. It isn't extrapolated to a complete basis. Transition metals' outer s and p shells, and the d shells of Ga to Br and In to I, are correlated in these valence bases with no counterpoise correction, which overbinds their saddles and complexes (by up to 26 kJ/mol, or 39%, in a few tests in MP2).", "thermal_terms": "Ideal gases at 1 bar, of rigid rotors with unscaled harmonic vibrations, each in one conformer. The entropy of modes under about 100 cm⁻¹ is damped by Grimme's formula. All the methods share these terms.", "rates": "Transition-state theory from the free reactants over each saddle, with Eckart's tunnelling. That is in series with their meeting, as hard spheres 5 Å across, and with the products' parting, by detailed balance with such a meeting (or for a single product, with its falling apart at kT/h). They're forward rates, in the limit of high pressure, with any complex in a steady state. An error of 10 kJ/mol changes one eightfold at 300 °C. The shared entropies' error can be tenfold too, and isn't in the spread."}, "known_errors": ["Against measurements on small molecules, ωB97M-V missed three of our five marks. Its reaction enthalpies are off by 7 kJ/mol on average (8%) in 27 cases with no transition metal, which passed, and by 20 (24%) in 14 with one, which missed. Its 16 rates of abstraction are off threefold on average, which passed. Its 12 other rates are off twentyfold, and their changes between like cases by 106%, which missed. The worst are its only two of transition metals: Ti(NMe2)4 with NH3 is ten million times too slow, for no known reason, and Fe(CO)4 with H2, which changes spin, 20,000 times too fast. Its 20 activation energies are off by 7 kJ/mol (42%), which missed. In that order CCSD(T), which lacks that Ti case, is off by 6%, 16%, elevenfold, eightfold and 21%. Four more cases have no calculated rate. Nearly all the rates are of silanes and germanes, and none is of Mo, W, Ru, Rh or Ir, nor of an exchange between centres, a silylation, an addition to an oxo or a transfer of O.", "In 47 random cases with a rate, most of them small, a separate search from other random starts gave one over ten times higher in 1 (2%), by 300,000 times, and over ten times lower in 2.", "DFT refines only the potential's lowest saddle for a stage, unless that fails. "], "molecules": {"WO2Cl2": {"spin": "singlet", "charges_e": ["W +0.78"], "dipole_D": 1.84, "symmetry_number": 2}, "Si2H6": {"spin": "singlet", "reacting_bonds": ["Si–Si 2.33 Å, order 0.95"], "charges_e": ["Si +0.20"], "dipole_D": 0.0, "symmetry_number": 6}, "WO(SiH3O)(SiH3)Cl2": {"spin": "singlet", "reacting_bonds": ["W–Si 2.56 Å, order 0.92", "Si–O 1.67 Å, order 0.95"], "charges_e": ["W +0.65", "Si +0.42"], "dipole_D": 3.29, "symmetry_number": 1}}, "the_parted_bond_in_the_product": "Si–Si 3.61 Å, order 0.00", "reaction_enthalpy_at_298_K_kJ_mol": {"ωB97M-V": -76.1, "PW6B95-D3(BJ)": -71.2, "PBE0-D3(BJ)": -64.5, "r²SCAN-D4": -56.5, "CCSD(T)": -60.0, "range": "19.6 kJ/mol, 30% of their mean size", "signs": "agree"}, "of_which_zero_point_kJ_mol": 8.6, "reaction_entropy_at_298_K_J_mol_K": -150.3, "ωB97M-V_reaction_free_energy_at_1_bar_kJ_mol": {"100 °C": -19.1, "200 °C": -3.0, "300 °C": 13.2, "400 °C": 29.2}, "paths": [{"whole_spin": "singlet", "tries": 240, "path": "The lowest found. A lower one may exist.", "stages": [{"saddle_between": "the reactants' complex and the product, by descents in DFT", "imaginary_mode_cm-1": "224i", "enthalpy_over_the_free_reactants_at_298_K_kJ_mol": {"ωB97M-V": 112.0, "PW6B95-D3(BJ)": 100.2, "PBE0-D3(BJ)": 103.7, "r²SCAN-D4": 112.1, "CCSD(T)": 118.5, "range": "18.3 kJ/mol, 17% of their mean size", "signs": "agree"}, "of_which_zero_point_kJ_mol": 9.1, "entropy_at_298_K_J_mol_K": -174.0, "parting": ["Si–Si 2.59 Å, order 0.58"], "forming": ["W–Si 2.75 Å, order 0.47", "Si–O 2.05 Å, order 0.45"], "other_bonds_between_the_two": ["W–Si 2.84 Å, order 0.28"], "charge_on_the_first_reactants_atoms_e": -0.13, "structure_Å": "W 0.00 0.00 0.00; Cl 0.73 -1.78 1.32; Cl 2.11 0.85 0.15; O -0.27 -0.26 -1.70; O -0.95 1.31 0.48; Si -2.24 -1.22 1.04; H -1.76 -0.51 2.25; H -3.57 -0.65 0.70; H -2.25 -2.67 1.30; Si -1.86 -1.55 -1.50; H -2.55 -0.61 -2.40; H -0.95 -2.58 -2.02; H -2.99 -2.36 -0.93"}]}], "rates": {"°C": [100, 200, 300, 400], "log10_rate_constant_cm3_per_molecule_and_s": {"ωB97M-V": [-31.2, -27.8, -25.5, -23.9], "PW6B95-D3(BJ)": [-29.6, -26.5, -24.4, -23.0], "PBE0-D3(BJ)": [-30.1, -26.9, -24.8, -23.3], "r²SCAN-D4": [-31.2, -27.8, -25.5, -23.9], "CCSD(T)": [-32.1, -28.5, -26.1, -24.4], "range": [2.5, 2.0, 1.7, 1.4]}, "ωB97M-V_log10_chance_per_collision": [-21.7, -18.3, -16.1, -14.5], "ωB97M-V_limited_at_300_°C_by": "a saddle", "ωB97M-V_tunnelling_factor_at_the_highest_saddle": [1.0, 1.0, 1.0, 1.0]}, "doubts": ["A single product has to lose its energy in collisions, so at a reactor's low pressure the rate can be far lower, or the product may fall apart in another way."], "run_times": ["search over shapes, conformers and spins, with the learned potential OrbMol-v2, 3 runs (5 to 13 atoms): 15 to 45 s each on 4 vCPUs (AMD EPYC, Intel Xeon).", "ωB97X-D3(BJ) relaxations and vibrations, and single points in four functionals, in PySCF, 2 runs (5 to 13 atoms): 180 to 2,605 s each on 8 vCPUs (AMD EPYC, Intel Xeon).", "ωB97X-D3(BJ) relaxations and vibrations, and single points in four functionals, in PySCF (8 atoms): 60 s on 4 vCPUs (AMD EPYC).", "search for a reaction's path, with the learned potential OrbMol-v2, 2 runs (13 atoms): 583 to 727 s each on 16 vCPUs (AMD EPYC).", "ωB97X-D3(BJ) saddle search and vibrations, and single points in four functionals, in PySCF (13 atoms): 2,255 s on 8 vCPUs (AMD EPYC).", "CCSD(T) in a triple-zeta basis, and MP2 in that and a quadruple-zeta one, in PySCF, 2 runs (13 atoms): 2,959 to 3,765 s each on 16 vCPUs (AMD EPYC).", "CCSD(T) in a triple-zeta basis, and MP2 in that and a quadruple-zeta one, in PySCF (5 atoms): 248 s on 8 vCPUs (AMD EPYC).", "CCSD(T) in a triple-zeta basis, and MP2 in that and a quadruple-zeta one, in PySCF (8 atoms): 59 s on 4 vCPUs (AMD EPYC)."]}